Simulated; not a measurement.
{"material": "amorphous Si₇₉Al₂₁ oxynitride with 35% N", "family": "silicate, aluminate and oxynitride glasses", "design": {"Al": 21, "Mg": 0, "Sr": 0, "La": 0, "Y": 0, "Sc": 0, "Ta": 0, "Ti": 0, "nitrogen": 35}, "nominal_atomic_percent": {"Si": 30.24, "Al": 8.04, "O": 40.12, "N": 21.6}, "method": "One small cell of this glass, which a learned potential quenched from the melt. r²SCAN in the DFT code relaxed the atoms without spin, in a cell whose volume the potential had set, and HSE06 was run on the result. A gap lies between a cell's highest filled and lowest empty levels at Γ, so tail and defect states count. The formation energy is from the elements' crystals and O₂ and N₂ molecules, with no correction. The quench is many orders of magnitude faster than any real melt's, and the glass has no hydrogen or pores, so a deposited film may be denser or lighter. This composition may crystallise, unmix or lose nitrogen when it is really melted.", "check_against_measurements": "None of these values has been checked against measurements.", "atoms_in_the_cell": {"Al": 6, "N": 18, "O": 32, "Si": 25}, "shows_crystalline_order": false, "formation_energy_ev_per_atom": -2.186, "r2scan_gap_ev": 3.518, "hse06_gap_ev": 4.437, "relaxation": {"converged": true, "steps": 6, "energy_change_ev": -0.093, "largest_force_left_ev_per_angstrom": 0.031}, "structure_from_the_learned_potential": {"cubic_cell_side_angstrom": 10.055, "positions_angstrom": {"Al": [[7.74, 0.616, 6.936], [3.912, 4.828, 2.683], [6.385, 0.566, 3.976], [1.23, 6.841, 2.304], [8.821, 6.234, 1.753], [9.708, 7.19, 4.961]], "N": [[5.281, 4.318, 6.593], [2.981, 7.671, 9.739], [1.385, 3.689, 7.236], [5.326, 7.236, 6.256], [4.381, 0.72, 6.653], [4.878, 4.974, 4.227], [5.265, 2.085, 4.376], [8.339, 4.549, 1.369], [6.537, 4.021, 9.22], [3.002, 8.536, 6.718], [0.495, 2.782, 1.658], [1.318, 0.835, 6.584], [7.966, 1.962, 0.507], [3.789, 2.849, 8.571], [2.872, 0.111, 4.365], [5.385, 7.912, 9.899], [1.695, 4.362, 9.896], [1.135, 1.609, 9.254]], "O": [[2.697, 2.606, 5.173], [4.346, 5.517, 8.79], [9.66, 6.857, 3.148], [3.731, 0.133, 9.261], [5.88, 1.305, 9.015], [4.153, 9.401, 1.775], [8.112, 7.418, 5.585], [7.602, 6.619, 0.452], [2.993, 5.746, 6.143], [0.41, 5.777, 5.645], [9.954, 2.727, 5.184], [7.701, 9.245, 0.024], [8.39, 2.403, 3.094], [9.683, 0.207, 1.254], [7.815, 1.033, 5.164], [9.096, 0.068, 7.816], [1.93, 5.244, 2.521], [0.669, 8.576, 5.216], [7.379, 3.676, 5.034], [2.097, 8.191, 2.734], [7.727, 2.224, 7.634], [7.178, 0.119, 2.473], [1.083, 8.972, 8.553], [3.277, 3.337, 1.949], [4.393, 5.876, 1.384], [7.423, 7.246, 8.162], [5.364, 9.385, 4.674], [2.066, 0.622, 1.732], [6.566, 9.276, 6.922], [0.322, 6.551, 0.733], [1.366, 6.359, 8.101], [9.178, 5.142, 8.954]], "Si": [[1.289, 2.45, 6.0], [6.949, 7.644, 6.643], [5.721, 3.639, 5.018], [8.827, 2.978, 1.651], [4.411, 1.255, 8.282], [1.902, 9.481, 5.674], [0.845, 1.25, 0.915], [3.858, 1.408, 5.107], [4.771, 9.01, 6.18], [4.087, 8.974, 0.202], [2.805, 9.624, 2.72], [7.01, 7.897, 9.594], [4.593, 5.723, 5.787], [2.284, 7.978, 8.2], [0.58, 0.401, 8.08], [8.045, 0.331, 1.136], [8.445, 2.517, 4.684], [2.038, 3.078, 8.745], [4.292, 6.556, 10.006], [7.119, 2.361, 9.119], [1.539, 5.323, 6.648], [1.82, 3.862, 1.522], [0.612, 5.589, 9.455], [7.796, 4.984, 9.861], [5.012, 4.129, 8.267]]}}, "structure_relaxed_by_dft": {"cubic_cell_side_angstrom": 10.055, "positions_angstrom": {"Al": [[7.731, 0.613, 6.915], [3.942, 4.833, 2.657], [6.384, 0.569, 3.972], [1.21, 6.863, 2.279], [8.797, 6.222, 1.761], [9.708, 7.204, 4.976]], "N": [[5.275, 4.307, 6.583], [2.976, 7.662, 9.755], [1.392, 3.702, 7.234], [5.338, 7.231, 6.255], [4.404, 0.726, 6.67], [4.884, 4.974, 4.22], [5.271, 2.08, 4.377], [8.346, 4.533, 1.368], [6.516, 4.003, 9.232], [3.012, 8.548, 6.733], [0.514, 2.782, 1.665], [1.335, 0.84, 6.593], [7.99, 1.947, 0.494], [3.781, 2.85, 8.568], [2.891, 0.116, 4.375], [5.381, 7.937, 9.877], [1.693, 4.376, 9.897], [1.14, 1.609, 9.267]], "O": [[2.707, 2.616, 5.193], [4.363, 5.539, 8.742], [9.639, 6.87, 3.142], [3.677, 0.11, 9.246], [5.829, 1.285, 9.105], [4.164, 9.379, 1.79], [8.116, 7.425, 5.606], [7.56, 6.586, 0.465], [2.987, 5.76, 6.095], [0.407, 5.771, 5.632], [9.964, 2.73, 5.183], [7.742, 9.208, 0.054], [8.4, 2.404, 3.087], [9.7, 0.206, 1.281], [7.817, 1.041, 5.152], [9.099, 0.112, 7.805], [1.936, 5.275, 2.489], [0.681, 8.578, 5.224], [7.38, 3.688, 5.018], [2.099, 8.188, 2.744], [7.613, 2.194, 7.633], [7.181, 0.1, 2.466], [1.075, 8.984, 8.554], [3.286, 3.351, 1.925], [4.436, 5.865, 1.35], [7.42, 7.236, 8.177], [5.396, 9.364, 4.674], [2.09, 0.616, 1.731], [6.561, 9.269, 6.935], [0.292, 6.548, 0.719], [1.347, 6.363, 8.083], [9.151, 5.135, 8.944]], "Si": [[1.298, 2.449, 6.003], [6.949, 7.644, 6.655], [5.718, 3.638, 4.999], [8.842, 2.967, 1.646], [4.392, 1.244, 8.303], [1.921, 9.486, 5.679], [0.862, 1.25, 0.933], [3.868, 1.422, 5.121], [4.797, 9.005, 6.178], [4.075, 8.984, 0.212], [2.818, 9.622, 2.734], [7.01, 7.892, 9.606], [4.601, 5.721, 5.783], [2.293, 8.003, 8.209], [0.585, 0.414, 8.08], [8.063, 0.326, 1.143], [8.448, 2.525, 4.683], [2.038, 3.089, 8.747], [4.302, 6.562, 9.985], [7.076, 2.334, 9.14], [1.542, 5.33, 6.64], [1.825, 3.886, 1.53], [0.592, 5.587, 9.435], [7.775, 4.965, 9.865], [5.006, 4.129, 8.254]]}}, "run_times": ["a learned potential's quench at 7 K/ps in LAMMPS, 4 melts to a run, 4 runs (397 to 400 atoms): 3,729 to 4,117 s each on 4 vCPUs (Intel Xeon).", "a learned potential's quench of 6 small cells in LAMMPS (81 atoms): 220 s on 4 vCPUs (Intel Xeon).", "r²SCAN relaxation, 6 runs (81 atoms): 16 to 30 s each on 16 vCPUs (AMD EPYC).", "r²SCAN single point, 6 runs (81 atoms): 6 to 14 s each on 16 vCPUs (AMD EPYC, Intel Xeon).", "HSE06 single point, 6 runs (81 atoms): 16 to 32 s each on 16 vCPUs (AMD EPYC, Intel Xeon)."]}